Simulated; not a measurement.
{"material": "P2₁/c ZrO₂(11-1) on P2₁/m V₂O₅(001)", "family": "junctions of semiconductors and insulators", "design": {"substrate": "V2O5", "film": "ZrO2", "fit": 1}, "method": "One abrupt interface between two stoichiometric slabs in vacuum, at 0 K, with the film strained to the substrate. Each crystal was relaxed beforehand in r²SCAN+rVV10 in VASP. The learned potential PET-MAD ranked its faces and endings, and with D3 chose the arrangement, and but for a ferromagnet set the film's thinning and inner displacements and each slab's far face, which DFT holds as they are. r²SCAN+rVV10 in our DFT code (PAW, 480 eV, dipole correction) relaxed up to 6 Å on each side of the interface, and the same atoms of each slab alone, for up to three pairs of endings. The values are those of the pair with the highest work of separation less what its two cuts cost in the potential. Band edges are those of the unstrained bulk crystals in HSE06, plus any spin–orbit shift from r²SCAN in VASP, lined up by the atoms' potentials in each slab's middle, and followed to the interface along any field there.", "check_against_measurements": {"summary": "The valence offsets were compared with published measurements on 103 pairs, whatever face was measured, and the conduction offsets on 40, many of them derived from measured gaps. They were 0.91 and 0.93 eV off (root mean square). Half of the valence offsets were within 0.38 eV, but 19 missed by over 1 eV, and the worst by 3.9 eV. Sorted afterwards, those with a face that is said to be made neutral by a partly filled plane, or with a warning of a field, did no better than predicting no change, and those with a gap of over 6 eV were about 1.2 eV off. The work and the dipole are unchecked. About a fifth of the library was added after this comparison: most of its magnets, ordered alloys and semimetals, every crystal of over 24 atoms, and those with Pr, Nd or a noble gas.", "properties": {"valence offset": {"bar": "missed, with a mean error in a change of 0.92 eV, against a bar of 0.35 and 1.76 for predicting no change", "least_change_taken_as_resolved": "0.95 eV"}, "conduction offset": {"bar": "missed, with a mean error in a change of 0.70 eV, against a bar of 0.35 and 1.42 for predicting no change", "least_change_taken_as_resolved": "0.95 eV"}}}, "warnings": ["Nothing tests whether the two crystals would react, or whether this interface could be grown. Other faces, endings or oxygen contents can give very different values."], "caution": "Some of these results are doubtful; see the notes after them.", "substrate": {"formula": "V2O5", "space_group": "P2_1/m", "lattice_lengths_A": [6.248, 3.549, 6.996], "face": "(001)", "cells_in_the_ending": 1, "outer_planes_before_relaxing": "O, VO at 1.5 Å, O₂ at 2.2 Å, V at 2.8 Å", "hse06_gap_eV": 2.83, "spin_orbit_coupling_included": false, "bare_ionisation_energy_eV": 9.77, "bare_electron_affinity_eV": 6.94}, "film": {"formula": "ZrO2", "space_group": "P2_1/c", "lattice_lengths_A": [5.141, 5.22, 5.318], "face": "(11-1)", "cells_in_the_ending": 1, "outer_planes_before_relaxing": "O, O₂ at 0.5 Å, Zr₂O at 1.0 Å, Zr₂O at 1.4 Å", "hse06_gap_eV": 5.2, "spin_orbit_coupling_included": true, "bare_ionisation_energy_eV": 7.88, "bare_electron_affinity_eV": 2.68}, "fit": "1 cell of ZrO₂(11-1) on 2 of V₂O₅(001), with [101] along [010], in 44.4 Å² and 156 atoms; the film is strained by +4.9% and −5.0% in the plane and +0.3% along its normal", "values": {"valence_offset_eV": 1.58, "conduction_offset_eV": 3.95, "work_of_separation_J_per_m2": 0.52, "shortest_distance_across_A": 2.32, "interface_dipole_eV": -0.31, "alignment": "staggered (type II), with the lower conduction edge in V₂O₅ and the higher valence edge in ZrO₂"}, "standard_errors": {}, "definitions": {"valence_offset_eV": "The film's valence edge less the substrate's.", "conduction_offset_eV": "The film's conduction edge less the substrate's.", "work_of_separation_J_per_m2": "The energy to part the interface into two relaxed slabs, with the film still strained.", "shortest_distance_across_A": "The shortest distance between an atom of the substrate and one of the film.", "interface_dipole_eV": "How far joining raises the film's levels against the substrate's, from where a common vacuum level puts them."}, "search": ["the learned potential PET-MAD, with D3's dispersion, relaxed 32 placings, and has a work of separation of 0.74 J/m² for this one", "V₂O₅ ends, before relaxing and in one cell of its face, in O, VO at 1.5 Å, O₂ at 2.2 Å, V at 2.8 Å", "ZrO₂ ends, before relaxing and in one cell of its face, in O, O₂ at 0.5 Å, Zr₂O at 1.0 Å, Zr₂O at 1.4 Å"], "other_endings": [], "bonding": "shortest distance across 2.32 Å (Zr–O, the film's atom first); contacts within 1.17 times their covalent radii and 0.7 Å of both atoms' shortest: Zr–O 4.5 per nm² at 2.32–2.38 Å", "structure": {"cell_A": [[-7.098, 0.0, 0.0], [-3.549, -6.248, 0.0], [0.0, 0.0, 53.76]], "symbols": "O O V O O V O O V O O V O O O O V O O V O O V O O V O O O O V O O V O O V O O V O O O O V O O V O O V O O V O O O O V O O V O O V O O V O O O O V O O V O O V O O V O O O O O Zr O Zr Zr O Zr O O O O O O Zr O Zr Zr O Zr O O O O O O Zr O Zr Zr O Zr O O O O O O Zr O Zr Zr O Zr O O O O O O Zr O Zr Zr O Zr O O O O O O Zr O Zr Zr O Zr O O O", "substrate_atoms": 84, "positions_from_the_learned_potential_A": [[-4.43, -4.37, 6.73], [-4.44, -0.36, 8.11], [-4.43, -4.76, 8.24], [-6.21, -4.74, 8.85], [-4.44, -2.87, 8.98], [-4.44, -1.34, 9.53], [-6.21, -1.04, 9.99], [-4.44, -5.43, 10.48], [-6.21, -5.11, 10.92], [-6.21, -3.58, 11.45], [-4.44, -1.72, 11.62], [-6.21, -1.68, 12.23], [-6.21, -6.1, 12.35], [-4.44, -4.3, 13.72], [-6.21, -2.1, 13.73], [-4.44, -0.3, 15.1], [-4.44, -4.69, 15.25], [-6.21, -4.69, 15.85], [-4.44, -2.82, 16.0], [-4.44, -1.27, 16.53], [-6.21, -0.96, 17.0], [-4.44, -5.4, 17.45], [-6.21, -5.09, 17.92], [-6.21, -3.54, 18.45], [-4.44, -1.67, 18.6], [-6.21, -1.67, 19.2], [-6.21, -6.06, 19.35], [-4.44, -4.26, 20.72], [-6.21, -2.06, 20.73], [-4.44, -0.23, 22.12], [-4.44, -4.62, 22.23], [-6.22, -4.61, 22.85], [-4.43, -2.74, 23.0], [-4.44, -1.21, 23.53], [-6.21, -0.93, 24.01], [-4.44, -5.26, 24.49], [-6.22, -4.95, 24.87], [-6.23, -3.43, 25.42], [-4.42, -1.58, 25.65], [-6.21, -1.48, 26.15], [-6.22, -5.93, 26.36], [-6.35, -1.98, 27.65], [-7.98, -4.37, 6.73], [-0.89, -0.36, 8.11], [-7.98, -4.76, 8.24], [-9.76, -4.74, 8.85], [-7.99, -2.87, 8.98], [-0.89, -1.34, 9.53], [-2.66, -1.04, 9.99], [-7.99, -5.43, 10.48], [-9.76, -5.11, 10.92], [-2.66, -3.58, 11.45], [-7.99, -1.72, 11.62], [-2.66, -1.68, 12.23], [-9.76, -6.1, 12.35], [-7.99, -4.3, 13.72], [-2.66, -2.1, 13.73], [-0.89, -0.3, 15.1], [-7.99, -4.69, 15.25], [-9.76, -4.69, 15.85], [-7.99, -2.82, 16.0], [-0.89, -1.27, 16.53], [-2.66, -0.96, 17.0], [-7.99, -5.4, 17.45], [-9.76, -5.09, 17.92], [-2.66, -3.54, 18.45], [-7.99, -1.67, 18.6], [-2.66, -1.67, 19.2], [-9.76, -6.06, 19.35], [-7.99, -4.26, 20.72], [-2.66, -2.06, 20.73], [-0.89, -0.22, 22.13], [-7.99, -4.63, 22.23], [-2.66, -4.61, 22.86], [-8.0, -2.75, 22.98], [-0.9, -1.22, 23.53], [-2.67, -0.89, 24.01], [-7.99, -5.28, 24.48], [-9.76, -4.93, 24.89], [-2.65, -3.43, 25.49], [-0.9, -1.54, 25.55], [-2.63, -1.47, 26.21], [-9.75, -5.96, 26.33], [-2.47, -1.87, 27.76], [-1.72, -0.21, 47.03], [-5.63, -0.89, 46.64], [-7.14, -3.96, 46.63], [-7.02, -6.08, 46.14], [-3.41, -1.82, 45.66], [-5.41, -2.75, 45.87], [-1.92, -3.3, 45.68], [-3.81, -4.16, 46.29], [-3.76, -6.15, 45.73], [-7.53, -1.97, 45.06], [-8.8, -5.19, 44.97], [-5.73, -5.56, 44.67], [-5.3, -2.59, 43.89], [-2.28, -3.11, 43.54], [-0.01, -0.01, 43.46], [-7.32, -2.13, 42.97], [-7.14, -4.09, 42.66], [-9.09, -5.05, 42.76], [-5.65, -5.52, 42.64], [-4.06, -0.25, 42.74], [-3.87, -2.19, 42.4], [-4.1, -4.29, 41.93], [-1.81, -1.22, 41.85], [-5.9, -1.88, 41.48], [-8.96, -4.7, 40.75], [-5.96, -5.36, 40.37], [-3.65, -2.3, 40.27], [-3.86, -4.42, 39.82], [-0.13, -0.13, 39.58], [-2.09, -1.03, 39.58], [-5.76, -1.6, 39.47], [-7.73, -2.5, 39.47], [-7.54, -4.47, 39.23], [-4.21, -0.33, 38.78], [-5.45, -3.52, 38.68], [-2.44, -4.18, 38.3], [-1.95, -0.75, 37.57], [-6.05, -1.41, 37.2], [-7.28, -4.6, 37.09], [-3.95, -0.47, 36.65], [-3.77, -2.43, 36.4], [-5.73, -3.33, 36.4], [-2.3, -3.9, 36.29], [-4.27, -4.8, 36.3], [-0.53, -0.52, 36.05], [-7.85, -2.63, 35.6], [-9.09, -5.82, 35.5], [-2.53, -0.23, 35.12], [-5.59, -3.05, 34.39], [-2.61, -3.71, 34.03], [-7.4, -0.63, 33.95], [-7.61, -2.73, 33.44], [-7.43, -4.69, 33.18], [-9.39, -5.64, 33.22], [-5.95, -6.15, 33.08], [-4.37, -0.84, 33.22], [-4.18, -2.79, 32.87], [-4.4, -4.91, 32.4], [-2.12, -1.86, 32.34], [-6.2, -2.35, 31.97], [-9.28, -5.46, 31.24], [-6.29, -6.04, 30.91], [-3.98, -2.92, 30.78], [-4.16, -5.02, 30.16], [-0.55, -0.74, 29.76], [-2.48, -1.64, 30.08], [-6.08, -2.21, 29.93], [-8.09, -3.1, 30.13], [-8.0, -5.09, 29.71], [-4.46, -0.92, 29.29], [-5.87, -4.14, 29.28], [-9.78, -4.73, 28.85]], "relaxed_positions_A": [[-4.43, -4.37, 6.73], [-4.44, -0.36, 8.11], [-4.43, -4.76, 8.24], [-6.21, -4.74, 8.85], [-4.44, -2.87, 8.98], [-4.44, -1.34, 9.53], [-6.21, -1.04, 9.99], [-4.44, -5.43, 10.48], [-6.21, -5.11, 10.92], [-6.21, -3.58, 11.45], [-4.44, -1.72, 11.62], [-6.21, -1.68, 12.23], [-6.21, -6.1, 12.35], [-4.44, -4.3, 13.72], [-6.21, -2.1, 13.73], [-4.44, -0.3, 15.1], [-4.44, -4.69, 15.25], [-6.21, -4.69, 15.85], [-4.44, -2.82, 16.0], [-4.44, -1.27, 16.53], [-6.21, -0.96, 17.0], [-4.44, -5.4, 17.45], [-6.21, -5.09, 17.92], [-6.21, -3.54, 18.45], [-4.44, -1.67, 18.6], [-6.21, -1.67, 19.2], [-6.21, -6.06, 19.35], [-4.44, -4.26, 20.72], [-6.21, -2.06, 20.73], [-4.44, -0.25, 22.11], [-4.44, -4.63, 22.23], [-6.21, -4.63, 22.83], [-4.43, -2.76, 22.99], [-4.43, -1.22, 23.52], [-6.21, -0.93, 24.0], [-4.44, -5.32, 24.46], [-6.21, -5.02, 24.9], [-6.22, -3.48, 25.44], [-4.42, -1.61, 25.64], [-6.21, -1.58, 26.14], [-6.22, -5.99, 26.35], [-6.34, -2.01, 27.66], [-7.98, -4.37, 6.73], [-0.89, -0.36, 8.11], [-7.98, -4.76, 8.24], [-9.76, -4.74, 8.85], [-7.99, -2.87, 8.98], [-0.89, -1.34, 9.53], [-2.66, -1.04, 9.99], [-7.99, -5.43, 10.48], [-9.76, -5.11, 10.92], [-2.66, -3.58, 11.45], [-7.99, -1.72, 11.62], [-2.66, -1.68, 12.23], [-9.76, -6.1, 12.35], [-7.99, -4.3, 13.72], [-2.66, -2.1, 13.73], [-0.89, -0.3, 15.1], [-7.99, -4.69, 15.25], [-9.76, -4.69, 15.85], [-7.99, -2.82, 16.0], [-0.89, -1.27, 16.53], [-2.66, -0.96, 17.0], [-7.99, -5.4, 17.45], [-9.76, -5.09, 17.92], [-2.66, -3.54, 18.45], [-7.99, -1.67, 18.6], [-2.66, -1.67, 19.2], [-9.76, -6.06, 19.35], [-7.99, -4.26, 20.72], [-2.66, -2.06, 20.73], [-0.89, -0.24, 22.11], [-7.99, -4.63, 22.23], [-2.66, -4.63, 22.84], [-7.99, -2.76, 22.98], [-0.89, -1.22, 23.52], [-2.66, -0.9, 24.01], [-7.99, -5.33, 24.45], [-9.76, -5.0, 24.91], [-2.65, -3.47, 25.5], [-0.9, -1.59, 25.56], [-2.64, -1.58, 26.21], [-9.76, -6.0, 26.32], [-2.5, -1.93, 27.76], [-1.72, -0.2, 47.03], [-5.63, -0.88, 46.64], [-7.14, -3.95, 46.63], [-7.03, -6.07, 46.15], [-3.41, -1.81, 45.67], [-5.42, -2.74, 45.87], [-1.92, -3.29, 45.68], [-3.82, -4.15, 46.3], [-3.77, -6.14, 45.74], [-7.54, -1.96, 45.07], [-8.81, -5.18, 44.98], [-5.73, -5.55, 44.68], [-5.3, -2.59, 43.89], [-2.28, -3.1, 43.54], [-0.02, -0.0, 43.47], [-7.32, -2.12, 42.98], [-7.14, -4.09, 42.67], [-9.1, -5.05, 42.76], [-5.65, -5.51, 42.65], [-4.06, -0.24, 42.75], [-3.88, -2.18, 42.41], [-4.11, -4.28, 41.93], [-1.81, -1.21, 41.86], [-5.9, -1.87, 41.48], [-8.97, -4.69, 40.75], [-5.96, -5.35, 40.38], [-3.65, -2.29, 40.27], [-3.87, -4.41, 39.83], [-0.13, -0.12, 39.58], [-2.1, -1.02, 39.58], [-5.77, -1.59, 39.48], [-7.73, -2.49, 39.48], [-7.54, -4.46, 39.23], [-4.21, -0.32, 38.78], [-5.45, -3.51, 38.68], [-2.44, -4.17, 38.31], [-1.96, -0.74, 37.58], [-6.05, -1.4, 37.2], [-7.29, -4.59, 37.1], [-3.96, -0.46, 36.65], [-3.77, -2.42, 36.4], [-5.74, -3.32, 36.4], [-2.31, -3.89, 36.3], [-4.27, -4.79, 36.3], [-0.54, -0.51, 36.05], [-7.85, -2.62, 35.61], [-9.09, -5.81, 35.51], [-2.54, -0.22, 35.13], [-5.6, -3.04, 34.4], [-2.6, -3.69, 34.02], [-7.41, -0.62, 33.94], [-7.63, -2.73, 33.47], [-7.42, -4.68, 33.17], [-9.39, -5.64, 33.26], [-5.96, -6.15, 33.11], [-4.37, -0.84, 33.22], [-4.2, -2.8, 32.89], [-4.41, -4.9, 32.4], [-2.12, -1.85, 32.31], [-6.22, -2.34, 31.97], [-9.28, -5.48, 31.25], [-6.29, -6.02, 30.91], [-3.99, -2.91, 30.77], [-4.17, -5.01, 30.2], [-0.55, -0.73, 29.73], [-2.49, -1.63, 30.12], [-6.07, -2.19, 29.96], [-8.1, -3.08, 30.12], [-7.96, -5.09, 29.76], [-4.45, -0.9, 29.28], [-5.88, -4.12, 29.3], [-9.77, -4.72, 28.86]], "largest_force_eV_per_A": 0.039}, "notes_on_the_results": {"warnings": ["The joined cell has next to no gap in r²SCAN, so the offsets depend on how the states there are filled."]}, "run_times": ["structure search with the learned potential PET-MAD and D3 (156 atoms): 434 s on 16 vCPUs (AMD EPYC).", "r²SCAN+rVV10 potentials and edges of a bulk crystal in our DFT code, 2 runs (12 to 14 atoms): 6 s each on 16 vCPUs (AMD EPYC).", "HSE06 band edges of a bulk crystal in our DFT code, 2 runs (12 to 14 atoms): 7 to 11 s each on 16 vCPUs (AMD EPYC).", "r²SCAN+rVV10 relaxation of a slab in our DFT code, 3 runs (72 to 156 atoms): 73 to 820 s each on 16 vCPUs (AMD EPYC).", "r²SCAN+rVV10 single point of a slab in our DFT code, 3 runs (72 to 156 atoms): 30 to 189 s each on 16 vCPUs (AMD EPYC, Intel Xeon)."]}